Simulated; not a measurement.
{"property": "segregation of a dopant, solute or vacancy to a planar fault", "host": "InP", "host_structure": "zinc-blende", "fault": "coherent twin boundary on (1 1 1)", "guest": "Zr on a site of In, at a charge of +1", "series": ["Guests on sites of In at the coherent twin boundary on (1 1 1) in zinc-blende InP"], "definition": "A segregation energy is that of the cell with the guest at a site, less that with it at the reference, 8.2 Å from the fault's middle. A negative one means that the fault binds the guest. The twin is a rotated one, which keeps the crystal's polarity. The cell has a uniform background of opposite charge, and no free carriers. The record is for this charge alone, which needn't be the stable one. The fault is polar: in r²SCAN an electron's potential energy steps by +0.015 eV across it, as the height rises towards the cation face. So a positive guest lies 0.015 eV higher anywhere below the fault, until free carriers screen the step. Its energies are shifted to count from the crystal on the other side, with the repeated cell's own field taken out. Every method takes r²SCAN's step, so they agree more than they otherwise would. ", "method": "r²SCAN in VASP 6.6.1, with plane waves and PAW, in a fixed periodic cell of 240 sites, in which the faults lie 17 Å apart and the guest 14.6 Å from its images. The learned potential PET-MAD, which knows no charge, relaxed 20 starts, with the guest or its neighbours pushed off each site. r²SCAN relaxed every atom, from each ideal site, shaken and without symmetry. It took the PAW files P, In and Zr_sv, and our own optimiser moved the atoms. Any Bader charges are critic2's, on VASP's grid, and any moments are within the PAW spheres. The plane waves had a cutoff of 350 eV, with Gaussian smearing of 0.01 eV, and energies are taken to zero width. The k-mesh was 2×2×1, shifted off Γ. Each final structure was run with and without spin, unless it had closed shells and a gap of over 0.4 eV, and the lower state kept. HSE06 and PBEsol repeated the main sites as single points on r²SCAN's structures, at 350 and 350 eV. The structures were scaled by 0.998 for PBEsol, which brings the pure host to that functional's own volume. HSE06 began from r²SCAN's spin, at the one k-point (¼, ¼, ¼) and with a coarser grid for the orbitals, and its energies add r²SCAN's change from those to its own mesh and grid. There is no spin–orbit coupling, and no vibration or temperature. Neighbours are listed out to 3.14 Å, or to 1.22 times the nearest one's distance if that is more. The clean fault's and the perfect crystal's values are from smaller cells, with their own meshes and cutoffs. VASP's warning BRMIX is harmless where it comes from starting a charged cell with neutral atoms' densities.", "known_errors": "No segregation energy has been checked against a measurement. Wider or longer cells moved ten guests' energies by 0.003 eV (3%) on average, and at most by 0.019. A search with about three times the starts, and harder shakes, changed one of 32 cases drawn at random by over 0.01 eV: an interstitial H, by 0.08. None of those guests had a lone pair. Any checks and tests that are quoted were made in another program, our DFT code, on like cells. On 33 cases in semiconductors, the two programs' segregation energies differed on average by 0.005 eV (2%) in r²SCAN and 0.004 (2%) in HSE06, and at most by 0.04 of 1.5 eV.", "segregation_energy_on_the_site_nearest_the_fault's_middle_eV": {"r2SCAN": -0.043, "HSE06": -0.041, "PBEsol": -0.051}, "agreement": "The methods agree on the sign. They span 0.01, or 22% of their mean size.", "sites": [{"height_ang": -1.29, "segregation_energy_eV": {"r2SCAN": -0.043, "HSE06": -0.041, "PBEsol": -0.051}, "r2SCAN": {"without_the_guest": {"stacking": "hexagonal", "neighbours_ang": "3 P at 2.576, 1 P at 2.582"}, "neighbours_ang": "1 P at 2.531, 3 P at 2.542", "move_off_the_site_ang": 0.01, "bader_charge_e": 1.8, "gap_on_a_mesh_that_misses_the_band_edges_eV": 1.36}}, {"height_ang": 2.15, "segregation_energy_eV": {"r2SCAN": -0.03, "HSE06": -0.03, "PBEsol": -0.032}, "r2SCAN": {"without_the_guest": {"stacking": "cubic", "neighbours_ang": "4 P at 2.574"}, "neighbours_ang": "4 P at 2.541", "move_off_the_site_ang": 0.04, "bader_charge_e": 1.9, "gap_on_a_mesh_that_misses_the_band_edges_eV": 1.3}}, {"height_ang": -4.73, "segregation_energy_eV": {"r2SCAN": 0.007}, "r2SCAN": {"without_the_guest": {"stacking": "cubic", "neighbours_ang": "4 P at 2.575"}, "neighbours_ang": "4 P at 2.539", "move_off_the_site_ang": 0.0, "bader_charge_e": 1.9, "gap_on_a_mesh_that_misses_the_band_edges_eV": 1.32}}, {"height_ang": 5.58, "segregation_energy_eV": {"r2SCAN": 0.002}, "r2SCAN": {"without_the_guest": {"stacking": "cubic", "neighbours_ang": "4 P at 2.575"}, "neighbours_ang": "4 P at 2.539", "move_off_the_site_ang": 0.01, "bader_charge_e": 1.9, "gap_on_a_mesh_that_misses_the_band_edges_eV": 1.32}}, {"height_ang": -8.16, "role": "the reference", "stands_at_eV": 0.015, "r2SCAN": {"without_the_guest": {"stacking": "cubic", "neighbours_ang": "4 P at 2.575"}, "neighbours_ang": "4 P at 2.539", "move_off_the_site_ang": 0.0, "bader_charge_e": 1.9, "gap_on_a_mesh_that_misses_the_band_edges_eV": 1.32}}], "clean_fault_r2SCAN": {"energy_mJ_per_m2": 8.3, "expansion_along_the_normal_ang": 0.007, "volume_for_each_site_ang3": 26.29}, "perfect_crystal_r2SCAN": {"space_group": "F-43m (216)", "unstrained_cell_to_which_the_indices_refer": {"a_ang": 5.946, "b_ang": 5.946, "c_ang": 5.946, "alpha": 90.0, "beta": 90.0, "gamma": 90.0}, "bulk_modulus_at_fixed_shape_and_sites_GPa": 70, "unstrained_gap_on_its_own_denser_mesh_eV": 0.94}, "structures_r2SCAN": {"about": "The atoms are those nearest the guest, in Å from it, with z along the fault's normal.", "cell_ang": [[12.614, -7.283, 0.0], [0.0, 14.566, 0.0], [0.0, 0.0, 34.347]], "at_a_height_of_-1.29_ang": ["Zr 0.000 0.000 0.000", "P 0.000 -0.001 2.531", "P 2.073 1.196 -0.858", "P 0.000 -2.393 -0.858", "P -2.072 1.196 -0.859", "In 2.099 3.668 0.003", "In 4.226 -0.016 0.003", "In -2.127 -3.652 0.003", "In -4.226 -0.016 0.003", "In -2.099 3.668 0.003", "In 2.127 -3.652 0.003", "In -2.128 1.227 3.441", "In 2.128 1.228 3.441", "In 0.000 -2.458 3.441", "In 2.099 1.212 -3.476", "In -0.001 -2.425 -3.476", "In -2.100 1.211 -3.477"], "at_the_reference": ["Zr 0.000 0.000 0.000", "P 0.002 0.001 2.538", "P 2.075 1.197 -0.844", "P 0.001 -2.396 -0.844", "P -2.074 1.197 -0.845", "In 2.099 3.668 0.015", "In -2.127 -3.652 0.015", "In -4.226 -0.017 0.015", "In -2.099 3.668 0.015", "In 2.099 1.211 -3.463", "In 4.227 -0.017 0.015", "In 2.128 -3.652 0.015", "In -0.001 -2.426 -3.463", "In -2.100 1.211 -3.464", "In -2.123 -1.226 3.448", "In 0.002 2.455 3.447", "In 2.127 -1.227 3.448"]}, "run_times": ["r²SCAN relaxation of the perfect crystal, in VASP (2 atoms): 128 s on 16 vCPUs (AMD EPYC).", "r²SCAN relaxation of a fault, with single points of it and of the perfect crystal, in VASP, 2 runs (20 to 40 atoms): 197 to 671 s each on 32 vCPUs (AMD EPYC).", "a search of a guest's sites and forms on the learned potential PET-MAD (240 atoms): 129 s on 16 vCPUs (AMD EPYC).", "r²SCAN runs of the wide cell without a guest, in VASP, 2 runs (240 atoms): 922 to 3,933 s each on 32 vCPUs (AMD EPYC).", "r²SCAN relaxation and single point of a guest at one site, in VASP, 5 runs (240 atoms): 2,604 to 3,662 s each on 32 vCPUs (AMD EPYC).", "HSE06 single points on r²SCAN's structures, in VASP, 3 runs (240 atoms): 5,328 to 6,564 s each on 32 vCPUs (AMD EPYC).", "PBEsol search for the perfect crystal's volume, in VASP (2 atoms): 20 s on 16 vCPUs (AMD EPYC).", "PBEsol single points on r²SCAN's structures, in VASP, 3 runs (240 atoms): 461 to 800 s each on 32 vCPUs (AMD EPYC, Intel Xeon)."]}